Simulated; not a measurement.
{"series": "Ordered monolayers: R–C≡CH → RCC* + ½ H₂; bare Co(0001); 3.17 molecules per nm²", "what_changes": "the tail", "about": "These values are gathered from the members' own records, and the series may have further members that aren't given here. A pair of members is compared in the methods that have both. The methods disagree on it if two put it in opposite orders, each by more than any stated margin, and it's otherwise too close to tell if one is within that margin. Signs are counted likewise. A percentage is null where the mean size is within the margin. Agreement between methods doesn't show that they're right.", "quantities": [{"quantity": "the energy of the equation, per molecule, in eV", "methods_and_checks": ["Plane-wave PAW DFT in VASP 6.6.1, at 0 K with no vibrations. rev-vdW-DF2 relaxed the structures, and r²SCAN+rVV10, optB88-vdW and BEEF-vdW are single points on those. These calculations missed our marks against measured monolayers, as their changes of work function are off by 69 to 87%, mostly too negative, and their energies are unchecked. A second, harder search of 55 random layers found a packing over 0.1 eV lower for 3 of them, by up to 0.3 eV (16%). It moved their changes of work function, which depend strongly on the packing, by about 0.14 eV (12%) on average, and by up to 1.6 eV."], "members": [{"member": "R = phenyl", "note": "A ring has leant over, and binds the metal through its own carbons, so its values are unlike an upright layer's, which in BEEF-vdW is often the lower.", "rev-vdW-DF2": -2.47, "r²SCAN+rVV10": -2.27, "optB88-vdW": -2.21, "BEEF-vdW": -1.19}, {"member": "R = 1H,1H,2H,2H-perfluorodecyl", "rev-vdW-DF2": -2.83, "r²SCAN+rVV10": -3.06, "optB88-vdW": -3.18, "BEEF-vdW": -2.19}], "agreement": {"margin": 0.1, "all methods": {"on_each_member's_sign": {"agree": 2, "disagree": 0}, "on_each_pair's_order": {"agree": 1, "disagree": 0}}, "r²SCAN+rVV10 against rev-vdW-DF2": {"on_each_member's_sign": {"agree": 2, "disagree": 0}, "on_each_pair's_order": {"agree": 1, "disagree": 0}, "mean_difference": -0.015, "mean_absolute_difference_as_percent_of_the_mean_size": 8.1, "mean_absolute_difference_in_changes_between_members_as_percent_of_their_mean_size": 119.4}, "optB88-vdW against rev-vdW-DF2": {"on_each_member's_sign": {"agree": 2, "disagree": 0}, "on_each_pair's_order": {"agree": 1, "disagree": 0}, "mean_difference": -0.045, "mean_absolute_difference_as_percent_of_the_mean_size": 11.5, "mean_absolute_difference_in_changes_between_members_as_percent_of_their_mean_size": 169.4}, "BEEF-vdW against rev-vdW-DF2": {"on_each_member's_sign": {"agree": 2, "disagree": 0}, "on_each_pair's_order": {"agree": 1, "disagree": 0}, "mean_difference": 0.96, "mean_absolute_difference_as_percent_of_the_mean_size": 36.2, "mean_absolute_difference_in_changes_between_members_as_percent_of_their_mean_size": 177.8}}}, {"quantity": "the change of work function, in eV", "methods_and_checks": ["Plane-wave PAW DFT in VASP 6.6.1, at 0 K with no vibrations. rev-vdW-DF2 relaxed the structures, and r²SCAN+rVV10, optB88-vdW and BEEF-vdW are single points on those. These calculations missed our marks against measured monolayers, as their changes of work function are off by 69 to 87%, mostly too negative, and their energies are unchecked. A second, harder search of 55 random layers found a packing over 0.1 eV lower for 3 of them, by up to 0.3 eV (16%). It moved their changes of work function, which depend strongly on the packing, by about 0.14 eV (12%) on average, and by up to 1.6 eV."], "members": [{"member": "R = phenyl", "note": "A ring has leant over, and binds the metal through its own carbons, so its values are unlike an upright layer's, which in BEEF-vdW is often the lower.", "rev-vdW-DF2": -1.32, "r²SCAN+rVV10": -1.42, "optB88-vdW": -1.3, "BEEF-vdW": -1.13}, {"member": "R = 1H,1H,2H,2H-perfluorodecyl", "rev-vdW-DF2": 0.1, "r²SCAN+rVV10": -0.02, "optB88-vdW": 0.14, "BEEF-vdW": 0.25}], "agreement": {"margin": 0.3, "all methods": {"on_each_member's_sign": {"agree": 1, "disagree": 0, "too_close_to_tell": 1}, "on_each_pair's_order": {"agree": 1, "disagree": 0}}, "r²SCAN+rVV10 against rev-vdW-DF2": {"on_each_member's_sign": {"agree": 1, "disagree": 0, "too_close_to_tell": 1}, "on_each_pair's_order": {"agree": 1, "disagree": 0}, "mean_difference": -0.11, "mean_absolute_difference_as_percent_of_the_mean_size": 15.5, "mean_absolute_difference_in_changes_between_members_as_percent_of_their_mean_size": 1.4}, "optB88-vdW against rev-vdW-DF2": {"on_each_member's_sign": {"agree": 1, "disagree": 0, "too_close_to_tell": 1}, "on_each_pair's_order": {"agree": 1, "disagree": 0}, "mean_difference": 0.03, "mean_absolute_difference_as_percent_of_the_mean_size": 4.2, "mean_absolute_difference_in_changes_between_members_as_percent_of_their_mean_size": 1.4}, "BEEF-vdW against rev-vdW-DF2": {"on_each_member's_sign": {"agree": 1, "disagree": 0, "too_close_to_tell": 1}, "on_each_pair's_order": {"agree": 1, "disagree": 0}, "mean_difference": 0.17, "mean_absolute_difference_as_percent_of_the_mean_size": 23.9, "mean_absolute_difference_in_changes_between_members_as_percent_of_their_mean_size": 2.8}}}]}